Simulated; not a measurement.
{"series": "Local modes of v_N–H_i(-1) across hosts", "what_changes": "the host", "about": "These values are gathered from the members' own records, and the series may have further members that aren't given here. A pair of members is compared in the methods that have both. The methods disagree on it if two put it in opposite orders, each by more than any stated margin, and it's otherwise too close to tell if one is within that margin. Signs are counted likewise. A percentage is null where the mean size is within the margin. Agreement between methods doesn't show that they're right.", "quantities": [{"quantity": "the harmonic wavenumber of the highest local vibrational mode of the defect's light atoms and their neighbours, in cm⁻¹", "methods_and_checks": ["Plane-wave PAW DFT in VASP, by finite displacements, in cells of 64 to 224 sites. Each method relaxes the defect itself, on one fixed lattice. A mode counts as local only outside the host's phonon bands, so a defect with none may still vibrate faster than one whose mode lies in a gap between them. Another method's value is for the mode that is highest in r²SCAN, though it may not be that method's own highest. It's r²SCAN's value times their ratio, which may be from a smaller cell or fewer k-points. A small v is a vacancy. For modes of H, r²SCAN passed a check against 43 measured lines, mostly stretches, in Si, Ge, III–V and II–VI compounds and oxides. Taking the anharmonic fundamental where one is given, it was 3.3% off on average and 12% at worst, and its changes between defects in one host were 15% off, with the right sign in all 61 that were over 3%. Ten of those stretches have only a harmonic value, which was 5% too high on average. With the same anharmonic shifts, HSE06 was about 4% off (mostly too high), PBEsol 6% (mostly too low) and RPBE 3%."], "members": [{"member": "bulk hexagonal BN", "note": "In r²SCAN it lies 80% above the host's phonon bands. The light atom with the largest share is H (92%), which is nearest to B at 1.17 Å.", "r²SCAN": 2767.0, "HSE06": 2777.0, "PBEsol": 2631.0, "RPBE": 2721.0}, {"member": "wurtzite AlN", "note": "In r²SCAN it lies 140% above the host's phonon bands. The light atom with the largest share is H (98%), which is nearest to Al at 1.63 Å and Al at 1.63 Å.", "r²SCAN": 2153.0, "HSE06": 2125.0, "PBEsol": 2055.0, "RPBE": 2095.0}], "agreement": {"margin": 10.0, "all methods": {"on_each_member's_sign": {"agree": 2, "disagree": 0}, "on_each_pair's_order": {"agree": 1, "disagree": 0}}, "HSE06 against r²SCAN": {"on_each_member's_sign": {"agree": 2, "disagree": 0}, "on_each_pair's_order": {"agree": 1, "disagree": 0}, "mean_difference": -9.0, "mean_absolute_difference_as_percent_of_the_mean_size": 0.8, "mean_absolute_difference_in_changes_between_members_as_percent_of_their_mean_size": 6.2}, "PBEsol against r²SCAN": {"on_each_member's_sign": {"agree": 2, "disagree": 0}, "on_each_pair's_order": {"agree": 1, "disagree": 0}, "mean_difference": -117.0, "mean_absolute_difference_as_percent_of_the_mean_size": 4.8, "mean_absolute_difference_in_changes_between_members_as_percent_of_their_mean_size": 6.2}, "RPBE against r²SCAN": {"on_each_member's_sign": {"agree": 2, "disagree": 0}, "on_each_pair's_order": {"agree": 1, "disagree": 0}, "mean_difference": -52.0, "mean_absolute_difference_as_percent_of_the_mean_size": 2.1, "mean_absolute_difference_in_changes_between_members_as_percent_of_their_mean_size": 2.0}}}]}